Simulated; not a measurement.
{"material": "P-3m1 Cs₂PtC₂(10-10) on Pca2₁ ZrO₂(210)", "family": "junctions of semiconductors and insulators", "design": {"substrate": "ZrO2 Pca2_1", "film": "Cs2PtC2", "fit": 1}, "method": "One abrupt interface between two stoichiometric slabs in vacuum, at 0 K, with the film strained to the substrate. Indices are on the axes of each space group's standard setting. Each crystal was relaxed beforehand in r²SCAN+rVV10 in VASP. The learned potential PET-MAD ranked its faces and endings, and with D3 chose the arrangement, and but for magnetic metals and some other magnets set the film's thinning and inner displacements and each slab's far face, which DFT holds as they are. r²SCAN+rVV10 in our DFT code (PAW, 480 eV, dipole correction) relaxed up to 6 Å on each side of the interface, and the same atoms of each slab alone, for up to three pairs of endings. The values are those of the pair with the highest work of separation less the cost of its two cuts, which is the potential's less what the bare slabs gain in DFT. Band edges are those of the unstrained bulk crystals in HSE06, plus any spin–orbit shift from r²SCAN in VASP, lined up by the atoms' potentials in each slab's middle, and followed to the interface along any field there.", "check_against_measurements": {"summary": "The valence offsets were compared with published measurements on 103 pairs, whatever face was measured, and the conduction offsets on 40, many of them derived from measured gaps. They were 0.91 and 0.93 eV off (root mean square). Half of the valence offsets were within 0.38 eV, but 19 missed by over 1 eV, and the worst by 3.9 eV. Sorted afterwards, those with a face that is said to be made neutral by a partly filled plane, or with a warning of a field, did no better than predicting no change, and those with a gap of over 6 eV were about 1.2 eV off. The work and the dipole are unchecked. About a fifth of the library was added after this comparison: most of its magnets, ordered alloys and semimetals, every crystal of over 24 atoms, and those with Pr, Nd or a noble gas.", "properties": {"valence offset": {"bar": "missed, with a mean error in a change of 0.92 eV, against a bar of 0.35 and 1.76 for predicting no change", "least_change_taken_as_resolved": "0.95 eV"}, "conduction offset": {"bar": "missed, with a mean error in a change of 0.70 eV, against a bar of 0.35 and 1.42 for predicting no change", "least_change_taken_as_resolved": "0.95 eV"}}}, "warnings": ["Nothing tests how far the two crystals would react in time, or whether this interface could be grown. Other faces, endings or oxygen contents can give very different values."], "caution": "Some of these results are doubtful; see the notes after them.", "substrate": {"formula": "ZrO2", "space_group": "Pca2_1", "lattice_lengths_A": [5.272, 5.064, 5.085], "face": "(210)", "cells_in_the_ending": 1, "outer_planes_before_relaxing": "ZrO, ZrO at 0.3 Å, O₃ at 0.7 Å, O₂ at 1.1 Å", "on_the_relaxed_bare_face": "each element's outermost atom lies at a depth of 0.0 Å for O and 0.7 Å for Zr", "hse06_gap_eV": 5.5, "r2scan_rvv10_gap_without_spin_orbit_coupling_eV": 4.39, "spin_orbit_coupling_included": true, "bare_ionisation_energy_eV": 7.57, "bare_electron_affinity_eV": 2.07}, "film": {"formula": "Cs2PtC2", "space_group": "P-3m1", "lattice_lengths_A": [5.638, 5.638, 5.199], "face": "(10-10)", "cells_in_the_ending": 1, "outer_planes_before_relaxing": "Cs, PtC₂ at 1.6 Å", "on_the_relaxed_bare_face": "each element's outermost atom lies at a depth of 0.0 Å for Cs, 1.5 Å for Pt and 1.5 Å for C", "note": "The lattice lengths are the unstrained crystal's, and the bare levels the strained film's.", "hse06_gap_eV": 1.51, "r2scan_rvv10_gap_without_spin_orbit_coupling_eV": 1.31, "spin_orbit_coupling_included": true, "bare_ionisation_energy_eV": 1.85, "bare_electron_affinity_eV": 0.34}, "fit": "2 cells of Cs₂PtC₂(10-10) on 1 of ZrO₂(210), with [0001] along [001], in 58.1 Å² and 146 atoms; the film is strained by +1.3% and −2.2% in the plane and +0.4% along its normal", "values": {"valence_offset_eV": 2.83, "conduction_offset_eV": -1.16, "work_of_separation_J_per_m2": 0.87, "shortest_distance_across_A": 2.8, "interface_dipole_eV": -2.89, "alignment": "straddling (type I), with the lower conduction edge in Cs₂PtC₂ and the higher valence edge in Cs₂PtC₂"}, "standard_errors": {}, "definitions": {"valence_offset_eV": "The film's valence edge less the substrate's.", "conduction_offset_eV": "The film's conduction edge less the substrate's.", "work_of_separation_J_per_m2": "The energy to part the interface into two relaxed slabs, with the film still strained.", "shortest_distance_across_A": "The shortest distance between an atom of the substrate and one of the film.", "interface_dipole_eV": "How far joining raises the film's levels against the substrate's, from where a common vacuum level puts them."}, "search": ["the learned potential PET-MAD, with D3's dispersion, relaxed 32 placings, and has a work of separation of 0.99 J/m² for this one", "ZrO₂ ends, before relaxing and in one cell of its face, in ZrO, ZrO at 0.3 Å, O₃ at 0.7 Å, O₂ at 1.1 Å", "Cs₂PtC₂ ends, before relaxing and in one cell of its face, in Cs, PtC₂ at 1.6 Å"], "other_endings": [], "bonding": "shortest distance across 2.80 Å (Cs–O, the film's atom first); contacts within 1.17 times their covalent radii and 0.7 Å of both atoms' shortest: Cs–O 17.2 per nm² at 2.80–3.40 Å, Pt–Zr 3.4 per nm² at 2.95–3.08 Å, Cs–Zr 3.4 per nm² at 3.46–3.55 Å", "structure": {"cell_A": [[5.085, 0.0, 0.0], [0.0, 11.418, 0.0], [0.0, 0.0, 56.0]], "symbols": "O Zr Zr O O O O O O Zr Zr O O Zr Zr O O O O O O Zr Zr O O Zr Zr O O O O O O Zr Zr O O Zr Zr O O O O O O Zr Zr O O Zr Zr O O O O O O Zr Zr O O Zr Zr O O O O O O Zr Zr O O Zr Zr O O O O O O Zr Zr O O Zr Zr O O O O O O Zr Zr O Cs Pt C C Cs Cs Pt C C Cs Cs Pt C C Cs Cs Pt C C Cs Cs Pt C C Cs Cs Pt C C Cs Cs Pt C C Cs Cs Pt C C Cs Cs Pt C C Cs Cs Pt C C Cs", "substrate_atoms": 96, "positions_from_the_learned_potential_A": [[0.91, 6.38, 7.07], [2.08, 5.04, 7.89], [0.16, 10.7, 7.72], [1.18, 0.81, 7.05], [1.36, 9.08, 7.86], [3.96, 8.96, 8.04], [0.93, 3.41, 8.04], [3.45, 3.36, 8.14], [3.49, 0.03, 8.45], [2.28, 1.73, 8.49], [0.13, 7.46, 8.59], [3.49, 6.18, 8.78], [0.96, 10.99, 9.54], [2.65, 9.58, 9.47], [4.88, 3.67, 9.74], [0.99, 5.55, 9.6], [1.15, 2.08, 10.18], [3.71, 1.99, 10.39], [1.34, 8.08, 10.29], [3.89, 8.02, 10.49], [3.23, 4.45, 10.8], [2.62, 6.39, 10.83], [5.04, 0.49, 11.14], [3.32, 10.7, 11.1], [0.66, 3.89, 11.83], [2.47, 2.77, 11.9], [0.02, 8.29, 12.17], [0.74, 10.19, 12.17], [1.27, 6.56, 12.48], [3.81, 6.48, 12.65], [1.27, 1.2, 12.66], [3.81, 1.11, 12.83], [3.25, 8.91, 13.11], [2.55, 10.82, 13.14], [0.01, 4.96, 13.42], [3.25, 3.83, 13.44], [0.71, 8.34, 14.21], [2.55, 7.21, 14.23], [0.01, 1.35, 14.51], [0.71, 3.26, 14.54], [1.27, 11.06, 14.82], [3.81, 10.97, 14.99], [1.27, 5.69, 15.0], [3.81, 5.61, 15.17], [3.25, 1.98, 15.45], [2.55, 3.9, 15.47], [0.01, 9.46, 15.76], [3.25, 8.33, 15.78], [0.71, 1.41, 16.55], [2.55, 0.28, 16.56], [0.01, 5.84, 16.85], [0.71, 7.75, 16.88], [1.27, 4.13, 17.16], [3.81, 4.04, 17.32], [1.27, 10.18, 17.34], [3.81, 10.1, 17.5], [3.25, 6.47, 17.79], [2.55, 8.39, 17.81], [0.01, 2.53, 18.1], [3.25, 1.4, 18.12], [0.71, 5.9, 18.89], [2.55, 4.77, 18.9], [0.01, 10.33, 19.19], [0.71, 0.83, 19.22], [1.27, 8.62, 19.5], [3.81, 8.54, 19.66], [1.27, 3.26, 19.68], [3.81, 3.16, 19.89], [3.31, 10.97, 20.19], [2.56, 1.45, 20.14], [5.01, 6.96, 20.39], [3.21, 5.82, 20.49], [0.83, 10.47, 21.24], [2.52, 9.25, 21.21], [0.05, 3.37, 21.53], [0.69, 5.27, 21.52], [1.35, 1.77, 21.84], [3.89, 1.61, 22.03], [1.15, 7.76, 21.91], [3.66, 7.62, 22.11], [3.48, 4.18, 22.76], [2.33, 6.03, 22.57], [0.12, 0.13, 22.84], [3.64, 10.07, 22.87], [0.83, 3.52, 23.66], [2.66, 2.29, 23.64], [4.83, 8.06, 23.71], [1.11, 9.63, 23.94], [0.86, 6.37, 24.11], [3.44, 6.34, 24.32], [1.48, 0.72, 24.23], [3.95, 0.68, 24.47], [3.87, 8.88, 25.28], [2.77, 10.48, 24.78], [4.57, 4.74, 24.64], [3.33, 3.28, 25.24], [3.37, 2.21, 48.95], [0.18, 5.05, 47.39], [3.35, 5.06, 47.35], [2.09, 5.05, 47.37], [1.28, 2.19, 45.69], [3.48, 10.76, 44.12], [4.91, 2.19, 42.49], [3.0, 2.19, 42.49], [1.74, 2.19, 42.49], [1.26, 5.05, 40.86], [3.48, 2.19, 39.22], [4.91, 5.05, 37.59], [3.0, 5.05, 37.59], [1.74, 5.05, 37.59], [1.26, 2.19, 35.96], [3.48, 10.76, 34.32], [4.91, 2.19, 32.69], [3.0, 2.19, 32.69], [1.74, 2.19, 32.69], [1.36, 5.08, 31.02], [3.3, 2.17, 29.38], [4.87, 4.95, 27.68], [2.96, 4.95, 27.82], [1.71, 4.86, 27.81], [0.53, 1.93, 26.55], [3.37, 7.92, 48.95], [0.18, 10.76, 47.39], [3.35, 10.77, 47.35], [2.09, 10.76, 47.37], [1.28, 7.9, 45.69], [3.48, 5.05, 44.12], [4.91, 7.9, 42.49], [3.0, 7.9, 42.49], [1.74, 7.9, 42.49], [1.26, 10.75, 40.86], [3.48, 7.9, 39.22], [4.91, 10.76, 37.59], [3.0, 10.75, 37.59], [1.74, 10.75, 37.59], [1.26, 7.9, 35.96], [3.48, 5.05, 34.32], [4.91, 7.9, 32.69], [3.0, 7.9, 32.69], [1.74, 7.9, 32.69], [1.19, 10.73, 31.05], [4.01, 7.85, 29.34], [2.55, 10.66, 27.73], [0.63, 10.58, 27.85], [4.46, 10.64, 27.88], [1.67, 7.6, 26.55]], "relaxed_positions_A": [[0.91, 6.38, 7.07], [2.08, 5.04, 7.89], [0.16, 10.7, 7.72], [1.18, 0.81, 7.05], [1.36, 9.08, 7.86], [3.96, 8.96, 8.04], [0.93, 3.41, 8.04], [3.45, 3.36, 8.14], [3.49, 0.03, 8.45], [2.28, 1.73, 8.49], [0.13, 7.46, 8.59], [3.49, 6.18, 8.78], [0.96, 10.99, 9.54], [2.65, 9.58, 9.47], [4.88, 3.67, 9.74], [0.99, 5.55, 9.6], [1.15, 2.08, 10.18], [3.71, 1.99, 10.39], [1.34, 8.08, 10.29], [3.89, 8.02, 10.49], [3.23, 4.45, 10.8], [2.62, 6.39, 10.83], [5.04, 0.49, 11.14], [3.32, 10.7, 11.1], [0.66, 3.89, 11.83], [2.47, 2.77, 11.9], [0.02, 8.29, 12.17], [0.74, 10.19, 12.17], [1.27, 6.56, 12.48], [3.81, 6.48, 12.65], [1.27, 1.2, 12.66], [3.81, 1.11, 12.83], [3.25, 8.91, 13.11], [2.55, 10.82, 13.14], [0.01, 4.96, 13.42], [3.25, 3.83, 13.44], [0.71, 8.34, 14.21], [2.55, 7.21, 14.23], [0.01, 1.35, 14.51], [0.71, 3.26, 14.54], [1.27, 11.06, 14.82], [3.81, 10.97, 14.99], [1.27, 5.69, 15.0], [3.81, 5.61, 15.17], [3.25, 1.98, 15.45], [2.55, 3.9, 15.47], [0.01, 9.46, 15.76], [3.25, 8.33, 15.78], [0.71, 1.41, 16.55], [2.55, 0.28, 16.56], [0.01, 5.84, 16.85], [0.71, 7.75, 16.88], [1.27, 4.13, 17.16], [3.81, 4.04, 17.32], [1.27, 10.18, 17.34], [3.81, 10.1, 17.5], [3.25, 6.47, 17.79], [2.55, 8.39, 17.81], [0.01, 2.53, 18.1], [3.25, 1.4, 18.12], [0.71, 5.9, 18.89], [2.55, 4.77, 18.9], [0.01, 10.33, 19.19], [0.71, 0.83, 19.22], [1.27, 8.62, 19.5], [3.81, 8.54, 19.66], [1.27, 3.26, 19.68], [3.81, 3.16, 19.88], [3.3, 10.97, 20.18], [2.56, 1.45, 20.16], [5.01, 6.96, 20.41], [3.21, 5.81, 20.48], [0.82, 10.46, 21.23], [2.52, 9.25, 21.23], [0.05, 3.37, 21.54], [0.69, 5.27, 21.51], [1.34, 1.76, 21.84], [3.89, 1.61, 22.02], [1.15, 7.76, 21.91], [3.66, 7.6, 22.1], [3.48, 4.19, 22.75], [2.33, 6.02, 22.59], [0.12, 0.12, 22.86], [3.62, 10.07, 22.87], [0.84, 3.54, 23.65], [2.66, 2.29, 23.64], [4.81, 8.07, 23.72], [1.1, 9.65, 23.94], [0.85, 6.37, 24.11], [3.43, 6.33, 24.33], [1.48, 0.73, 24.23], [3.96, 0.67, 24.48], [3.84, 8.86, 25.26], [2.76, 10.49, 24.81], [4.57, 4.74, 24.66], [3.35, 3.26, 25.22], [3.39, 2.22, 48.92], [0.2, 5.06, 47.36], [3.37, 5.07, 47.33], [2.11, 5.06, 47.35], [1.29, 2.2, 45.67], [3.49, 10.76, 44.1], [4.93, 2.2, 42.47], [3.02, 2.2, 42.47], [1.76, 2.2, 42.47], [1.28, 5.05, 40.84], [3.49, 2.2, 39.2], [4.93, 5.05, 37.57], [3.02, 5.05, 37.57], [1.76, 5.05, 37.56], [1.28, 2.2, 35.94], [3.49, 10.76, 34.3], [4.93, 2.2, 32.67], [3.02, 2.2, 32.67], [1.76, 2.2, 32.66], [1.34, 5.07, 31.05], [3.3, 2.18, 29.4], [4.85, 4.95, 27.72], [2.94, 4.95, 27.8], [1.69, 4.88, 27.81], [0.55, 1.95, 26.58], [3.39, 7.93, 48.92], [0.2, 10.77, 47.36], [3.37, 10.77, 47.33], [2.11, 10.77, 47.35], [1.29, 7.91, 45.67], [3.49, 5.05, 44.1], [4.93, 7.91, 42.47], [3.02, 7.91, 42.47], [1.76, 7.91, 42.47], [1.28, 10.76, 40.84], [3.49, 7.91, 39.2], [4.93, 10.76, 37.57], [3.02, 10.76, 37.57], [1.76, 10.76, 37.56], [1.28, 7.91, 35.94], [3.49, 5.05, 34.3], [4.93, 7.91, 32.67], [3.02, 7.91, 32.67], [1.76, 7.91, 32.66], [1.19, 10.74, 31.07], [3.97, 7.87, 29.37], [2.52, 10.66, 27.75], [0.6, 10.59, 27.83], [4.43, 10.66, 27.83], [1.63, 7.61, 26.58]], "largest_force_eV_per_A": 0.079}, "notes_on_the_results": {"warnings": ["The joined cell has rearranged, moving an atom of C in Cs₂PtC₂ by 2.4 Å, and another search could end elsewhere."]}, "run_times": ["structure search with the learned potential PET-MAD and D3 (146 atoms): 379 s on 16 vCPUs (AMD EPYC).", "r²SCAN+rVV10 potentials and edges of a bulk crystal in our DFT code, 2 runs (5 to 12 atoms): 6 to 8 s each on 16 vCPUs (AMD EPYC, Intel Xeon).", "HSE06 band edges of a bulk crystal in our DFT code, 2 runs (5 to 12 atoms): 8 s each on 16 vCPUs (AMD EPYC).", "r²SCAN+rVV10 relaxation of a slab in our DFT code, 3 runs (50 to 146 atoms): 90 to 512 s each on 16 vCPUs (AMD EPYC, Intel Xeon).", "r²SCAN+rVV10 single point of a slab in our DFT code, 3 runs (50 to 146 atoms): 21 to 143 s each on 16 vCPUs (AMD EPYC)."]}